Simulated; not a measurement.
{"property": "nucleation of a metal on a surface: a small cluster, flat against heaped", "metal": "W", "atoms": 4, "substrate": "Ru(0001)", "series": ["W clusters on Ru(0001), by the number of atoms", "Clusters of 4 atoms on Ru(0001), by the metal", "Clusters of 4 W atoms, by the substrate"], "slab": "The slab was cut from the bulk crystal, and its lowest 32 atoms are held. Its cell has 64 atoms.", "method": "Plane-wave PAW DFT, with a dipole correction, a 3×3 k-mesh and 0.15 eV of Gaussian smearing, from which the energies are extrapolated to none. r²SCAN+rVV10 (cutoff 450 eV) chose the structures. RPBE (420 eV) and PBEsol (420 eV) relaxed those again wherever they give a value, with no wider search. Each of these has its own lattice constant, with r²SCAN+rVV10's c/a. In the DFT code each final energy had a search for lower electronic states with collinear spins, which doesn't try every magnetic order. There is no spin–orbit, zero-point or thermal term, and no vibrations were calculated. The free atom is in each method's lowest state, which needn't be the real atom's.", "search": "The learned potentials PET-MAD-S v1.6.0 and PET-OMat-S v1.0.0 (with D3) relaxed 200 random, grown and altered starts, and any that split or came within 4.3 Å of its periodic image was dropped. r²SCAN+rVV10 at 450 eV on a 2×2 k-mesh shifted off Γ began to relax 7 of their low structures, and went on with 4, of which 3 had the full settings. A potential also chose some of the relaxations' steps, but every structure here ends on DFT's own forces (at most 0.06 eV/Å, or 0.08 in the other relaxed methods).", "definitions": "A cluster is heaped if an atom sits on top of others, or stands over 1.2 Å above one and clearly further from the slab, so an upright one counts. Any other is called flat, and can be tilted, puckered or even three-dimensional. Either may be a saddle. One under which a bond of the slab has parted counts apart, as reacted. Reactions, alloying and defects weren't searched for. But for their difference, the energies are of the lower of flat and heaped, and a positive binding is a gain.", "known_errors": "This method missed our own marks against measurements. In r²SCAN+rVV10, dimers' binding on metals had a median error of 47% (0.09 eV; always guessing the measured median gives 34%), too strong in 6 of 14, with the right sign in 10 of 11 changes over 0.1 eV. Lone atoms' binding, nearly all on metals, had a median error of 26% (0.53 eV; always guessing the measured median gives 15%), too strong in 21 of 26, with the right sign in 48 of 62 changes over 0.1 eV. Whether the flat cluster of six is the lower gave the observed wetting in 50 of 59 pairs, and wrongly said 'wets' in 9 and 'does not wet' in 0, while guessing that metals alone are wetted gets 50. No nitride, silica or passivated face was among these. A search of twice the effort from another seed, on 25 random pairs of this sort, ended over 0.1 eV lower for 8 of 129 structures and as much higher for 1 (by at most 1.2 eV, or 11% of that one's binding against free atoms). It found 6 forms that the first hadn't, and missed 3. With a denser mesh (and a metal one layer thicker) or a wider sheet, the binding per atom of 12 clusters of four against free atoms moved by at most 0.09 eV (2%). Heaped less flat moved by at most 0.11 eV (10% of its mean size), but for one case whose new search missed the lowest heap, by 2.0 eV.", "energies_eV": {"heaped less flat, for the whole cluster (positive if flat is lower)": {"r²SCAN+rVV10": 0.6, "RPBE": 0.32, "PBEsol": 0.65}, "binding per atom, against lone adatoms": {"r²SCAN+rVV10": 0.0, "RPBE": -0.02, "PBEsol": 0.06}, "binding of the last atom, against a lone adatom": {"r²SCAN+rVV10": 0.04, "RPBE": 0.01, "PBEsol": 0.16}, "energy per atom over the bulk metal": {"r²SCAN+rVV10": 1.52, "RPBE": 1.36, "PBEsol": 1.43}, "binding per atom, against free atoms": {"r²SCAN+rVV10": 6.83, "RPBE": 6.29, "PBEsol": 7.71}, "binding against two clusters, of 2 and 2 atoms": {"r²SCAN+rVV10": 0.49, "RPBE": 0.41, "PBEsol": 0.65}}, "agreement_on_the_sign": {"heaped less flat, for the whole cluster (positive if flat is lower)": "all 3 methods agree", "binding per atom, against lone adatoms": "too close to tell, as a value is within 0.04 eV of zero"}, "structures_in_r²SCAN+rVV10": {"surface_cell_ang": [[10.79, 0.0], [5.39, 9.34]], "flat": {"shape": "planar", "raised_atoms": 0, "distances_between_neighbours_ang": [2.45, 2.61, 2.61, 2.77, 2.77], "each_atom's_nearest_in_the_slab_ang": ["Ru 2.43, Ru 2.43, Ru 2.57", "Ru 2.54, Ru 2.56, Ru 2.68", "Ru 2.37, Ru 2.37, Ru 2.52", "Ru 2.54, Ru 2.56, Ru 2.69"], "heights_over_the_clean_slab's_highest_atom_but_H_ang": [1.98, 2.14, 1.86, 2.14], "largest_move_of_a_slab_atom_but_H_ang": 0.14, "bader_charge_e": 1.32, "atoms'_Hirshfeld_moments_muB": [0.0, 0.0, 0.0, 0.0], "moment_of_the_cell_muB": 0.0, "work_function_eV": 4.03, "binding_within_the_cluster_lifted_off_and_frozen_eV": 10.1, "binding_of_that_frozen_cluster_to_the_slab_eV": 17.22, "distance_to_its_periodic_image_ang": 7.1, "atoms_from_its_middle_ang": ["W -2.02 -1.17 -0.05", "W -0.65 1.04 0.11", "W 2.10 1.21 -0.17", "W 0.57 -1.08 0.11"], "nearest_slab_atoms_ang": ["Ru 1.96 2.79 -1.93", "Ru 3.40 0.30 -1.93", "Ru -2.09 0.40 -1.91", "Ru -0.70 -2.00 -1.91", "Ru 0.60 0.34 -1.99", "Ru -3.49 -2.02 -1.98", "Ru -0.75 2.74 -1.97", "Ru 1.99 -2.02 -1.97"]}, "heaped": {"shape": "three-dimensional", "raised_atoms": 1, "distances_between_neighbours_ang": [2.44, 2.44, 2.44, 2.85, 2.85, 2.85], "each_atom's_nearest_in_the_slab_ang": ["Ru 2.45, Ru 2.45, Ru 2.51", "Ru 2.45, Ru 2.45, Ru 2.51", "Ru 2.45, Ru 2.45, Ru 2.51", "Ru 3.97"], "heights_over_the_clean_slab's_highest_atom_but_H_ang": [1.98, 1.98, 1.98, 3.78], "largest_move_of_a_slab_atom_but_H_ang": 0.18, "bader_charge_e": 1.38, "atoms'_Hirshfeld_moments_muB": [0.0, 0.0, 0.0, 0.0], "moment_of_the_cell_muB": 0.0, "work_function_eV": 3.94, "binding_within_the_cluster_lifted_off_and_frozen_eV": 11.08, "binding_of_that_frozen_cluster_to_the_slab_eV": 15.64, "distance_to_its_periodic_image_ang": 7.9, "atoms_from_its_middle_ang": ["W -1.43 -0.82 -0.45", "W 1.43 -0.82 -0.45", "W 0.00 1.65 -0.45", "W 0.00 0.00 1.35"], "nearest_slab_atoms_ang": ["Ru 1.42 0.82 -2.27", "Ru 0.00 -1.64 -2.27", "Ru -1.42 0.82 -2.27", "Ru -2.79 -1.61 -2.40", "Ru 2.78 -1.61 -2.40", "Ru 0.00 3.22 -2.40"]}}, "lone_adatom": {"binding_against_the_free_atom_eV": {"r²SCAN+rVV10": 6.83, "RPBE": 6.31, "PBEsol": 7.65}, "in_r²SCAN+rVV10": {"each_atom's_nearest_in_the_slab_ang": ["Ru 2.33, Ru 2.33, Ru 2.33"], "heights_over_the_clean_slab's_highest_atom_but_H_ang": [1.72], "largest_move_of_a_slab_atom_but_H_ang": 0.15, "bader_charge_e": 0.51, "atoms'_Hirshfeld_moments_muB": [0.0], "moment_of_the_cell_muB": 0.0, "work_function_eV": 4.49}}, "free_atom's_unpaired_electrons": {"r²SCAN+rVV10": 6.0, "RPBE": 6.0, "PBEsol": 6.0}, "bulk_metal_cohesive_energy_eV": {"r²SCAN+rVV10": 8.35, "RPBE": 7.65, "PBEsol": 9.14}, "clean_slab_in_r²SCAN+rVV10": {"work_function_eV": 5.15}, "other_runs": "Those of the lone adatom, the clean slab and the other references are in this pair's record of two atoms, and each smaller cluster's in its own.", "run_times": ["search for a cluster's structures on the learned potential PET-MAD-S v1.6.0 (68 atoms): 440 s on 8 vCPUs (AMD EPYC).", "search for a cluster's structures on the learned potential PET-OMat-S v1.0.0 (68 atoms): 236 s on 8 vCPUs (AMD EPYC).", "r²SCAN+rVV10 points of a first look at a cluster (first steps chosen on PET-MAD-S v1.6.0, corrected to them), in the DFT code, 4 runs (68 atoms): 268 to 419 s each on 8 vCPUs (AMD EPYC).", "r²SCAN+rVV10 points of a first look at a cluster (first steps chosen on PET-OMat-S v1.0.0, corrected to them), in the DFT code, 3 runs (68 atoms): 271 to 418 s each on 8 vCPUs (AMD EPYC).", "r²SCAN+rVV10 points that relax a cluster (first steps chosen on PET-OMat-S v1.0.0, corrected to them), in the DFT code (68 atoms): 455 s on 8 vCPUs (AMD EPYC).", "r²SCAN+rVV10 points that relax a cluster, with the search for lower states (first steps chosen on PET-MAD-S v1.6.0, corrected to them), in the DFT code, 2 runs (68 atoms): 1,371 to 1,373 s each on 16 vCPUs (AMD EPYC).", "r²SCAN+rVV10 points that relax a cluster, with the search for lower states (first steps chosen on PET-OMat-S v1.0.0, corrected to them), in the DFT code (68 atoms): 1,647 s on 16 vCPUs (AMD EPYC).", "RPBE points that relax a cluster, with the search for lower states (first steps chosen on PET-MAD-S v1.6.0, corrected to them), in the DFT code (68 atoms): 338 s on 16 vCPUs (AMD EPYC).", "PBEsol points that relax a cluster, with the search for lower states (first steps chosen on PET-MAD-S v1.6.0, corrected to them), in the DFT code (68 atoms): 262 s on 16 vCPUs (AMD EPYC).", "r²SCAN+rVV10 single points of a cluster lifted off its slab, with the search for lower states, in the DFT code, 2 runs (4 atoms): 318 to 500 s each on 8 vCPUs (AMD EPYC).", "RPBE points that relax a cluster, with the search for lower states (first steps chosen on PET-OMat-S v1.0.0, corrected to them), in the DFT code (68 atoms): 366 s on 16 vCPUs (AMD EPYC).", "PBEsol points that relax a cluster, with the search for lower states (first steps chosen on PET-OMat-S v1.0.0, corrected to them), in the DFT code (68 atoms): 419 s on 16 vCPUs (AMD EPYC)."]}